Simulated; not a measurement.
{"material": "R-3m Bi(01-15) on F-43m CdS(100)", "family": "metals on semiconductors and insulators", "design": {"substrate": "CdS F-43m", "film": "Bi", "fit": 1}, "method": "One abrupt interface between two stoichiometric slabs in vacuum, at 0 K, with the film strained to the substrate. Indices are on the axes of each space group's standard setting. Each crystal was relaxed beforehand in r²SCAN+rVV10 in VASP. The learned potential PET-MAD ranked its faces and endings, and with D3 chose the arrangement, and but for magnetic metals and some other magnets set the film's thinning and inner displacements and each slab's far face, which DFT holds as they are. r²SCAN+rVV10 in our DFT code (PAW, 480 eV, dipole correction) relaxed up to 6 Å on each side of the interface, and the same atoms of each slab alone, for up to three pairs of endings. The values are those of the pair with the highest work of separation less the cost of its two cuts, which is the potential's less what the bare slabs gain in DFT. Band edges are those of the unstrained bulk crystals in HSE06, plus any spin–orbit shift from r²SCAN in VASP, lined up by the atoms' potentials in each slab's middle, and followed to the interface along any field there.", "check_against_measurements": {"summary": "The barriers were compared with published measurements on 249 pairs, whatever face was measured and with a pair's two barriers related by its measured gap, and were 0.45 eV off for electrons and 0.53 for holes (root mean square), with the largest misses on wide gaps. Their differences between two substrates under one metal beat predicting none, though for electrons only narrowly without the gaps of over 5 eV, but those between two metals on one substrate didn't: they were 0.44 eV off against 0.38, though 70% of those measured at 0.2 eV or more had the right sign. The works were compared with those of 62 pairs, mostly from liquid drops on ceramics or glass and then raised by 28% (the median by which the solid metals' calculated surface energies exceed their liquids' measured surface tensions), and were 0.76 J/m² too high on average, most of all on nitrides, SiC and diamond, and their differences were worse than predicting none (1.04 against 0.54 J/m²). The dipole is unchecked. Where two metals' barriers were calculated to differ by 0.65 eV or more, the measured difference was typically a third of that, so a ranking of metals is the calculation's, and may not hold in real contacts. The 25 electron barriers that were calculated at 0.6 eV or less, with 1.5 eV or more for holes, were 0.5 eV too low on average. About a fifth of the library was added after this comparison: most of its magnets, ordered alloys and semimetals, every crystal of over 24 atoms, and those with Pr, Nd or a noble gas. Eleven electron barriers with those metals, seven of them Cr's, were then 0.77 eV off, or 0.43 without Cr on BN, which was 2.2 eV too low. Three more were stopped unfinished.", "properties": {"electron barrier": {"bar": "missed, with an error in a change of substrate of 0.63 eV, against a bar of 0.40 and 1.31 for predicting no change", "least_change_taken_as_resolved": "0.65 eV"}, "hole barrier": {"bar": "missed, with an error in a change of substrate of 0.80 eV, against a bar of 0.40 and 1.71 for predicting no change", "least_change_taken_as_resolved": "0.8 eV"}}, "failed": {"a barrier's change between two metals on one substrate": "an error of 0.44 eV, against a bar of 0.40 and 0.38 for predicting no change", "work of separation": "an error in a change of 1.04 J/m², against a bar of 0.45 and 0.54 for predicting no change"}}, "known_limit": "Against measurements of liquid metals on crystals with a gap, this method's works of separation did worse than predicting no change. They are those of ideal, clean faces, and can be many times the measured ones, above all on diamond, SiC and nitrides. Our DFT code often warns that a k-mesh, which is shifted off Γ, lacks the crystal's symmetry. For 107 bulk crystals with that warning, the HSE06 gaps were within 0.1 eV of VASP's. Its effect on the slabs is untested.", "warnings": ["Nothing tests how far the two crystals would react in time, or whether this interface could be grown. Other faces, endings or oxygen contents can give very different values."], "caution": "Some of these results are doubtful; see the notes after them.", "substrate": {"formula": "CdS", "space_group": "F-43m", "lattice_lengths_A": [5.862, 5.862, 5.862], "face": "(100)", "cells_in_the_ending": 2, "outer_planes_before_relaxing": "Cd, S₂ at 1.5 Å, Cd₂ at 2.9 Å", "on_the_relaxed_bare_face": "each element's outermost atom lies at a depth of 0.0 Å for Cd and 0.2 Å for S", "hse06_gap_eV": 2.11, "r2scan_rvv10_gap_without_spin_orbit_coupling_eV": 1.5, "spin_orbit_coupling_included": true, "bare_ionisation_energy_eV": 6.22, "bare_electron_affinity_eV": 4.11}, "film": {"formula": "Bi", "space_group": "R-3m", "lattice_lengths_A": [4.524, 4.524, 12.052], "face": "(01-15)", "cells_in_the_ending": 1, "outer_planes_before_relaxing": "Bi, Bi at 0.7 Å, Bi at 2.1 Å, Bi at 2.7 Å", "note": "The lattice lengths are the unstrained crystal's, and the bare levels the strained film's.", "bare_work_function_eV": 3.94}, "fit": "3 cells of Bi(01-15) on 6 of CdS(100), with [12-3-1] along [01-1], in 103.1 Å² and 132 atoms; the film is strained by +3.8% and −4.5% in the plane and −0.4% along its normal", "values": {"electron_barrier_eV": 0.5, "hole_barrier_eV": 1.61, "work_of_separation_J_per_m2": 0.37, "shortest_distance_across_A": 3.14, "interface_dipole_eV": -0.66}, "standard_errors": {}, "definitions": {"electron_barrier_eV": "The substrate's conduction edge less the Fermi level.", "hole_barrier_eV": "The Fermi level less the substrate's valence edge.", "work_of_separation_J_per_m2": "The energy to part the interface into two relaxed slabs, with the film still strained.", "shortest_distance_across_A": "The shortest distance between an atom of the substrate and one of the film.", "interface_dipole_eV": "How far joining raises the film's levels against the substrate's, from where a common vacuum level puts them."}, "search": ["the learned potential PET-MAD, with D3's dispersion, relaxed 32 placings of 2 pairs of endings, and has a work of separation of 0.36 J/m² for this one", "CdS(100) is made neutral by a partly filled outer plane, and ends, before relaxing and in 2 cells of its face, in Cd, S₂ at 1.5 Å, Cd₂ at 2.9 Å", "Bi ends, before relaxing and in one cell of its face, in Bi, Bi at 0.7 Å, Bi at 2.1 Å, Bi at 2.7 Å"], "other_endings": ["in the same DFT with CdS ending in S, Cd₂ at 1.5 Å, S₂ at 2.9 Å, which ranks 0.16 J/m² behind: electron barrier 0.37 eV, hole barrier 1.74 eV, dipole −1.63 eV and work of separation 0.51 J/m², with a bare ionisation energy of 7.31 eV for CdS and Bi–S nearest across (its joined cell's furthest atom, of S, moved 1.50 Å; less sure, for a rearranged joined cell and a rearranged bare slab)"], "bonding": "shortest distance across 3.14 Å (Bi–Cd, the film's atom first); contacts within 1.17 times their covalent radii and 0.7 Å of both atoms' shortest: Bi–Cd 3.9 per nm² at 3.14–3.40 Å", "structure": {"cell_A": [[0.0, 8.29, 0.0], [-12.435, -4.145, 0.0], [0.0, 0.0, 48.0]], "symbols": "Cd S S Cd Cd S S Cd Cd S S Cd Cd S S Cd Cd S S Cd Cd S S Cd Cd S S Cd Cd S S Cd Cd S S Cd Cd S S Cd Cd S S Cd Cd S S Cd Cd S S Cd Cd S S Cd Cd S S Cd Cd S S Cd Cd S S Cd Cd S S Cd Cd S S Cd Cd S S Cd Cd S S Cd Cd S S Cd Cd S S Cd Cd S S Cd Bi Bi Bi Bi Bi Bi Bi Bi Bi Bi Bi Bi Bi Bi Bi Bi Bi Bi Bi Bi Bi Bi Bi Bi Bi Bi Bi Bi Bi Bi Bi Bi Bi Bi Bi Bi", "substrate_atoms": 96, "positions_from_the_learned_potential_A": [[-12.43, 4.14, 6.9], [-6.47, 4.14, 7.11], [-10.11, 4.14, 7.1], [-6.22, 2.07, 8.6], [-10.36, 2.07, 8.6], [-8.29, 2.06, 10.08], [-8.29, -2.06, 10.08], [-8.29, 0.0, 11.53], [-8.29, 4.15, 11.53], [-6.22, 4.15, 13.0], [-10.36, 4.15, 13.0], [-10.36, -2.07, 14.46], [-10.36, 2.07, 14.46], [-8.29, 2.07, 15.93], [-8.29, -2.07, 15.93], [0.0, 0.0, 17.39], [-8.29, 4.15, 17.39], [-6.22, 4.15, 18.86], [-10.36, 4.15, 18.86], [-6.22, 2.07, 20.32], [-10.36, 2.07, 20.32], [-8.29, 2.07, 21.79], [-8.29, -2.07, 21.79], [0.0, 0.0, 23.25], [-8.29, 4.15, 23.25], [-6.23, 4.18, 24.69], [-10.35, 4.21, 24.71], [-10.35, -2.1, 26.3], [-10.34, 2.09, 26.07], [-8.27, 1.82, 27.53], [-8.3, -1.88, 27.83], [-8.21, 4.09, 28.28], [-4.14, 4.14, 6.9], [-10.61, -0.0, 7.11], [-1.82, 4.14, 7.1], [-10.36, -2.08, 8.6], [-2.07, 2.07, 8.6], [-12.43, -2.08, 10.08], [-0.0, 6.23, 10.08], [-0.0, 0.0, 11.53], [-0.0, 4.15, 11.53], [-10.36, -0.0, 13.0], [-2.07, 4.15, 13.0], [-2.07, 6.22, 14.46], [-2.07, 2.07, 14.46], [-0.0, 2.07, 15.93], [-0.0, 6.22, 15.93], [-4.15, 4.15, 17.39], [0.0, 4.15, 17.39], [-10.36, 0.0, 18.86], [-2.07, 4.15, 18.86], [-10.36, -2.07, 20.32], [-2.07, 2.07, 20.32], [-0.0, 2.07, 21.79], [-0.0, 6.22, 21.79], [-4.15, 4.15, 23.25], [0.0, 4.15, 23.25], [-10.37, -0.06, 24.74], [-2.06, 4.09, 24.7], [-2.14, 6.18, 26.1], [-2.0, 2.07, 26.24], [-12.43, -2.25, 27.83], [-0.02, 6.52, 27.51], [-12.32, 0.08, 28.09], [-8.29, -0.01, 6.9], [-2.32, -0.0, 7.11], [-5.96, -0.0, 7.1], [-2.07, 6.21, 8.6], [-6.22, 6.22, 8.6], [-4.14, 6.21, 10.08], [-4.15, 2.08, 10.08], [-4.15, 4.15, 11.53], [-4.15, 0.0, 11.53], [-2.07, 0.0, 13.0], [-6.22, 0.0, 13.0], [-6.22, 2.07, 14.46], [-6.22, 6.22, 14.46], [-4.15, 6.22, 15.93], [-4.15, 2.07, 15.93], [-8.29, 0.0, 17.39], [-4.15, 0.0, 17.39], [-2.07, -0.0, 18.86], [-6.22, 0.0, 18.86], [-2.07, 6.22, 20.32], [-6.22, 6.22, 20.32], [-4.15, 6.22, 21.79], [-4.15, 2.07, 21.79], [-8.29, 0.0, 23.25], [-4.15, 0.0, 23.25], [-2.08, 0.02, 24.72], [-6.21, -0.03, 24.72], [-6.16, 2.1, 26.1], [-6.3, -2.08, 26.22], [-4.18, 5.93, 27.63], [-4.13, 2.34, 27.64], [-4.19, -0.01, 27.97], [-1.44, -0.39, 41.1], [-4.12, 6.78, 40.27], [-2.69, 3.45, 39.16], [-1.22, 0.93, 38.36], [-3.87, -0.96, 37.19], [-2.41, 4.76, 36.42], [-1.09, 1.83, 34.84], [-3.78, 0.63, 34.16], [-2.32, 5.68, 32.99], [-0.83, 3.19, 32.12], [-3.59, 1.27, 31.15], [-2.03, 7.05, 30.3], [-5.59, 0.99, 41.1], [-8.27, -0.13, 40.27], [-6.83, 4.83, 39.16], [-5.36, 2.31, 38.36], [-8.01, 0.42, 37.19], [-6.56, -2.14, 36.42], [-5.23, 3.23, 34.85], [-7.92, 2.05, 34.14], [-6.45, -1.24, 33.02], [-4.97, 4.55, 32.12], [-7.71, 2.67, 31.09], [-6.32, 0.11, 30.33], [-9.73, 2.37, 41.1], [-12.41, 1.25, 40.27], [-10.98, -2.07, 39.16], [-9.51, 3.7, 38.36], [-12.16, 1.8, 37.19], [-10.7, -0.76, 36.42], [-9.39, 4.6, 34.89], [-12.07, 3.42, 34.08], [-10.62, 0.15, 33.1], [-9.13, -2.33, 32.2], [-11.8, 4.05, 31.06], [-10.39, 1.46, 30.4]], "relaxed_positions_A": [[-12.43, 4.14, 6.9], [-6.47, 4.14, 7.11], [-10.11, 4.14, 7.1], [-6.22, 2.07, 8.6], [-10.36, 2.07, 8.6], [-8.29, 2.06, 10.08], [-8.29, -2.06, 10.08], [-8.29, 0.0, 11.53], [-8.29, 4.15, 11.53], [-6.22, 4.15, 13.0], [-10.36, 4.15, 13.0], [-10.36, -2.07, 14.46], [-10.36, 2.07, 14.46], [-8.29, 2.07, 15.93], [-8.29, -2.07, 15.93], [0.0, 0.0, 17.39], [-8.29, 4.15, 17.39], [-6.22, 4.15, 18.86], [-10.36, 4.15, 18.86], [-6.22, 2.07, 20.32], [-10.36, 2.07, 20.32], [-8.29, 2.07, 21.79], [-8.29, -2.07, 21.79], [0.0, 0.0, 23.25], [-8.29, 4.15, 23.25], [-6.23, 4.18, 24.69], [-10.35, 4.2, 24.7], [-10.35, -2.1, 26.3], [-10.35, 2.09, 26.06], [-8.28, 1.78, 27.51], [-8.31, -1.92, 27.84], [-8.21, 4.04, 28.32], [-4.14, 4.14, 6.9], [-10.61, -0.0, 7.11], [-1.82, 4.14, 7.1], [-10.36, -2.08, 8.6], [-2.07, 2.07, 8.6], [-12.43, -2.08, 10.08], [-0.0, 6.23, 10.08], [0.0, 0.0, 11.53], [0.0, 4.15, 11.53], [-10.36, 0.0, 13.0], [-2.07, 4.15, 13.0], [-2.07, 6.22, 14.46], [-2.07, 2.07, 14.46], [0.0, 2.07, 15.93], [0.0, 6.22, 15.93], [-4.15, 4.15, 17.39], [0.0, 4.15, 17.39], [-10.36, 0.0, 18.86], [-2.07, 4.15, 18.86], [-10.36, -2.07, 20.32], [-2.07, 2.07, 20.32], [0.0, 2.07, 21.79], [0.0, 6.22, 21.79], [-4.15, 4.15, 23.25], [0.0, 4.15, 23.25], [-10.37, -0.07, 24.73], [-2.06, 4.1, 24.69], [-2.14, 6.19, 26.11], [-2.01, 2.08, 26.24], [-12.43, -2.26, 27.82], [-0.03, 6.51, 27.51], [-12.3, 0.08, 28.17], [-8.29, -0.01, 6.9], [-2.32, -0.0, 7.11], [-5.96, -0.0, 7.1], [-2.07, 6.21, 8.6], [-6.22, 6.22, 8.6], [-4.14, 6.21, 10.08], [-4.15, 2.08, 10.08], [-4.15, 4.15, 11.53], [-4.15, 0.0, 11.53], [-2.07, 0.0, 13.0], [-6.22, 0.0, 13.0], [-6.22, 2.07, 14.46], [-6.22, 6.22, 14.46], [-4.15, 6.22, 15.93], [-4.15, 2.07, 15.93], [-8.29, 0.0, 17.39], [-4.15, 0.0, 17.39], [-2.07, 0.0, 18.86], [-6.22, 0.0, 18.86], [-2.07, 6.22, 20.32], [-6.22, 6.22, 20.32], [-4.15, 6.22, 21.79], [-4.15, 2.07, 21.79], [-8.29, 0.0, 23.25], [-4.15, 0.0, 23.25], [-2.08, 0.03, 24.72], [-6.21, -0.03, 24.72], [-6.17, 2.09, 26.11], [-6.31, -2.09, 26.23], [-4.19, 5.93, 27.63], [-4.13, 2.34, 27.64], [-4.18, -0.01, 28.0], [-1.49, -0.39, 41.09], [-4.16, 6.78, 40.27], [-2.73, 3.45, 39.16], [-1.26, 0.94, 38.36], [-3.91, -0.96, 37.19], [-2.45, 4.77, 36.42], [-1.08, 1.83, 34.8], [-3.78, 0.63, 34.16], [-2.31, 5.69, 33.03], [-0.81, 3.23, 32.11], [-3.58, 1.27, 31.16], [-2.03, 7.06, 30.33], [-5.63, 0.99, 41.09], [-8.31, -0.13, 40.27], [-6.87, 4.84, 39.16], [-5.4, 2.32, 38.36], [-8.05, 0.42, 37.19], [-6.6, -2.14, 36.42], [-5.21, 3.23, 34.84], [-7.91, 2.04, 34.14], [-6.44, -1.22, 33.05], [-4.96, 4.59, 32.13], [-7.67, 2.68, 31.1], [-6.3, 0.12, 30.33], [-9.78, 2.37, 41.09], [-12.46, 1.25, 40.27], [-11.02, -2.07, 39.16], [-9.55, 3.7, 38.36], [-12.2, 1.81, 37.19], [-10.74, -0.76, 36.42], [-9.38, 4.59, 34.88], [-12.05, 3.42, 34.03], [-10.62, 0.16, 33.13], [-9.11, -2.29, 32.2], [-11.78, 4.07, 31.02], [-10.37, 1.46, 30.42]], "largest_force_eV_per_A": 0.031}, "notes_on_the_results": {"warnings": ["CdS's bare levels, and so the dipole, are those of its partly filled plane, and may be far from a real surface's. So may the line-up, where the crystals hardly bond.", "Bi has few states at its Fermi level, which its faces, strain or doping can therefore move, and it's calculated without spin–orbit coupling.", "Alone, the slab of CdS has rearranged, moving an atom of Cd by 1.2 Å, much as in the joined cell. Its bare levels are that slab's, and the work is measured against it."]}, "run_times": ["structure search with the learned potential PET-MAD and D3 (132 atoms): 226 s on 16 vCPUs (AMD EPYC).", "r²SCAN+rVV10 potentials and edges of a bulk crystal in our DFT code (2 atoms): 13 s on 16 vCPUs (Intel Xeon).", "HSE06 band edges of a bulk crystal in our DFT code (2 atoms): 7 s on 16 vCPUs (Intel Xeon).", "r²SCAN+rVV10 relaxation of a slab in our DFT code, 5 runs (36 to 132 atoms): 98 to 612 s each on 16 vCPUs (Intel Xeon).", "r²SCAN+rVV10 single point of a slab in our DFT code, 3 runs (96 to 132 atoms): 215 to 262 s each on 60 vCPUs (AMD EPYC, Intel Xeon).", "r²SCAN+rVV10 single point of a slab in our DFT code, 3 runs (36 to 96 atoms): 77 to 326 s each on 16 vCPUs (Intel Xeon)."]}